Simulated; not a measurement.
{"title": "Ordered monolayers of R–SH (R = ethyl) on bare Mo(110)", "method": "Plane-wave PAW DFT in VASP 6.6.1, at 0 K with no vibrations. rev-vdW-DF2 relaxed the structures, and r²SCAN+rVV10, optB88-vdW and BEEF-vdW are single points on those. The three vdW-DFs use VASP's recommended PAW datasets at 500 eV, and r²SCAN+rVV10 harder ones at 600 eV. The single points have real-space projectors, a dipole correction and on a metal a finer mesh of k-points than the relaxations. Smearing is Gaussian, of 0.15 eV on a metal and otherwise 0.03, and energies are extrapolated to none. At each density, rigid molecules with extended chains were packed from random starts, the learned potential PET-MAD-S with D3 relaxed and varied the best of those, and DFT relaxed the lowest few. The free molecule is the lowest of up to four conformers, with its chain extended.", "known_errors": "This kind of calculation missed our marks against measured monolayers, each of which was compared at its measured density, or else at the one with the lowest energy per molecule. For 33 layers the change of work function was off by 0.5 to 0.6 eV (69 to 87%, by the functional), mostly too negative, which is about as poor as guessing one value. Only 8 of those were measured from a clean face, and there rev-vdW-DF2 was off by 0.4 eV (56%). The tilts of 22 were off by 23° (109%), mostly too large. The thicknesses of 13 were off by 18%, and the densities of 18 by 19%, both mostly too small. The energies are unchecked. A second, harder search of 55 random layers found a packing over 0.1 eV lower for 3 of them, by up to 0.3 eV (16%). It moved their changes of work function, which depend strongly on the packing, by about 0.14 eV (12%) on average, and by up to 1.6 eV. Finer k-points moved 16 layers' energies by at most 0.02 eV (0.3% on average). The layer is a perfect crystal with at most three molecules in its cell, on a flat face. So small a cell can space the heads unevenly, which overstates a layer's crowding. A real layer has disordered chains, domains and pinholes, and may rebuild the face, as thiolates do on Cu, Ag and Au by binding adatoms. The search started from the stated form of the head, with acidic protons free to move, so another form may be lower. No barrier to forming the layer, or to its falling apart, was calculated. The energies leave out the entropy that a gas loses on binding, and any solvent, so they don't by themselves say which density forms. ", "face": {"name": "bare Mo(110)", "made": "The slab was cut from the bulk crystal, with 4 atomic layers. The lowest 2 are held at the bulk's places. It keeps the lattice constants of r²SCAN+rVV10, and was relaxed again in each layer's own cell."}, "molecule": {"formula": "C₂H₆S", "smiles": "SCC", "R": "ethyl"}, "equation": "R–SH → RS* + ½ H₂", "notation": "* marks what is on the face, and a negative energy is downhill from the clean face and the gas. A tilt is from the face's normal, and the thickness runs from the clean face's highest atom to each molecule's highest, both other than H, and is averaged over the cell's molecules. The change of work function is that of the vacuum level over the face, against that under the slab.", "layers": [{"molecules_per_nm²": 4.77, "area_per_molecule_Å²": 21.0, "molecules_in_the_cell": 1, "k_points": "9×10", "energy_of_the_equation_per_molecule_eV": {"rev-vdW-DF2": -2.55, "r²SCAN+rVV10": -2.74, "optB88-vdW": -2.53, "BEEF-vdW": -2.21}, "energy_per_area_in_rev-vdW-DF2_eV_per_nm²": -12.2, "change_of_work_function_eV": {"rev-vdW-DF2": -2.09, "r²SCAN+rVV10": -2.18, "optB88-vdW": -2.04, "BEEF-vdW": -1.89}, "work_function_of_the_clean_slab_eV": {"rev-vdW-DF2": 4.85, "r²SCAN+rVV10": 4.76, "optB88-vdW": 4.85, "BEEF-vdW": 4.79}, "thickness_Å": 3.9, "each_molecule's_bonds_to_the_face_Å": ["S–Mo 2.41, S–Mo 2.42, S–Mo 2.58, S–Mo 3.00"], "packings_relaxed_with_the_potential": 51, "DFT's_other_packings_above_it_eV_per_molecule": [0.02, 0.05]}, {"molecules_per_nm²": 4.09, "area_per_molecule_Å²": 24.5, "molecules_in_the_cell": 2, "k_points": "5×8", "energy_of_the_equation_per_molecule_eV": {"rev-vdW-DF2": -2.59, "r²SCAN+rVV10": -2.75, "optB88-vdW": -2.57, "BEEF-vdW": -2.25}, "energy_per_area_in_rev-vdW-DF2_eV_per_nm²": -10.6, "change_of_work_function_eV": {"rev-vdW-DF2": -1.89, "r²SCAN+rVV10": -1.99, "optB88-vdW": -1.86, "BEEF-vdW": -1.7}, "work_function_of_the_clean_slab_eV": {"rev-vdW-DF2": 4.85, "r²SCAN+rVV10": 4.77, "optB88-vdW": 4.85, "BEEF-vdW": 4.8}, "thickness_Å": 3.9, "each_molecule's_bonds_to_the_face_Å": ["S–Mo 2.41, S–Mo 2.42, S–Mo 2.47", "S–Mo 2.44, S–Mo 2.44, S–Mo 2.47"], "packings_relaxed_with_the_potential": 68, "DFT's_other_packings_above_it_eV_per_molecule": [0.0, 0.0]}, {"molecules_per_nm²": 3.58, "area_per_molecule_Å²": 28.0, "molecules_in_the_cell": 1, "k_points": "8×8", "energy_of_the_equation_per_molecule_eV": {"rev-vdW-DF2": -2.64, "r²SCAN+rVV10": -2.8, "optB88-vdW": -2.62, "BEEF-vdW": -2.29}, "energy_per_area_in_rev-vdW-DF2_eV_per_nm²": -9.4, "change_of_work_function_eV": {"rev-vdW-DF2": -1.7, "r²SCAN+rVV10": -1.79, "optB88-vdW": -1.68, "BEEF-vdW": -1.52}, "work_function_of_the_clean_slab_eV": {"rev-vdW-DF2": 4.84, "r²SCAN+rVV10": 4.76, "optB88-vdW": 4.86, "BEEF-vdW": 4.79}, "thickness_Å": 3.8, "each_molecule's_bonds_to_the_face_Å": ["S–Mo 2.43, S–Mo 2.43, S–Mo 2.48"], "packings_relaxed_with_the_potential": 57, "DFT's_other_packings_above_it_eV_per_molecule": [0.02, 0.08]}], "between_the_densities": {"molecules_per_nm²_with_the_lowest_energy_per_molecule": {"rev-vdW-DF2": 3.58, "r²SCAN+rVV10": 3.58, "optB88-vdW": 3.58, "BEEF-vdW": 3.58}, "one_density_is_within_0.05_eV_of_the_lowest_in_every_method": true, "energy_of_each_added_molecule_eV": {"from 3.58 to 4.09 per nm²": {"rev-vdW-DF2": -2.2, "r²SCAN+rVV10": -2.4, "optB88-vdW": -2.2, "BEEF-vdW": -2.0}, "from 4.09 to 4.77 per nm²": {"rev-vdW-DF2": -2.3, "r²SCAN+rVV10": -2.7, "optB88-vdW": -2.3, "BEEF-vdW": -2.0}}, "note": "An added molecule's energy is a small difference between two layers, which magnifies their errors several times."}, "structure_of_one_layer": {"molecules_per_nm²": 4.77, "cell_Å": [[0.908, 5.134, 0.0], [-3.63, 2.567, 0.0], [0.0, 0.0, 30.0]], "atoms_Å": ["Mo -2.72 3.85 1.00 held", "Mo -1.82 5.13 3.22 held", "Mo -1.83 1.26 5.44", "Mo -0.90 2.55 7.59", "Mo 0.00 3.85 1.00 held", "Mo 0.00 0.00 3.22 held", "Mo -2.70 3.87 5.44", "Mo -1.81 5.13 7.72", "Mo -1.82 1.28 1.00 held", "Mo -0.91 2.57 3.22 held", "Mo -0.00 3.85 5.46", "Mo 0.02 0.01 7.59", "S -0.21 3.99 9.39", "C -0.57 4.06 11.23", "C -1.88 3.35 11.54", "H 0.29 3.59 11.73", "H -0.59 5.13 11.50", "H -2.72 3.84 11.02", "H -2.07 3.33 12.62", "H -1.84 2.31 11.17"]}, "run_times": ["rev-vdW-DF2 relaxation of a molecule in VASP, with the learned potential PET-MAD-S choosing the steps, 3 runs (2 to 9 atoms): 160 to 535 s each on 8 vCPUs (AMD EPYC, Intel Xeon).", "single points of a molecule in VASP, in rev-vdW-DF2, optB88-vdW, BEEF-vdW, 2 runs (2 to 9 atoms): 206 to 409 s each on 8 vCPUs (AMD EPYC).", "single points of a molecule in VASP, in r²SCAN+rVV10, 2 runs (2 to 9 atoms): 183 to 461 s each on 8 vCPUs (AMD EPYC).", "search over packings with the learned potential PET-MAD-S and D3, 2 runs (20 to 24 atoms): 122 to 170 s each on 16 vCPUs (AMD EPYC).", "rev-vdW-DF2 relaxation in VASP, with the learned potential PET-MAD-S choosing the steps, 17 runs (12 to 44 atoms): 508 to 9,015 s each on 16 vCPUs (AMD EPYC, Intel Xeon).", "single points in VASP, in rev-vdW-DF2, optB88-vdW, BEEF-vdW, 10 runs (12 to 44 atoms): 1,365 to 4,152 s each on 16 vCPUs (AMD EPYC, Intel Xeon).", "single points in VASP, in r²SCAN+rVV10, 6 runs (12 to 44 atoms): 1,346 to 3,787 s each on 32 vCPUs (AMD EPYC).", "single points in VASP, in rev-vdW-DF2, with spin, 3 runs (20 to 44 atoms): 495 to 1,364 s each on 16 vCPUs (AMD EPYC).", "search over packings with the learned potential PET-MAD-S and D3 (44 atoms): 333 s on 32 vCPUs (AMD EPYC)."]}